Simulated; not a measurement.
{"reaction": "SiH(CH3)3 + CH3OH → Si(CH3)3(OCH3) + H2", "what": "Protolysis in the gas: the CH3O of CH3OH takes the place of H on Si, and that leaves with its H.", "about": "One reaction of two uncharged molecules in the gas. The first is a precursor for atomic layer or chemical vapour deposition, a fragment of one or the product of its earlier exchanges, and the other a co-reactant, etchant, by-product or radical that it may meet. Such reactions run where doses overlap, and are only analogues of those on a surface. The reaction was listed by rule, so the same pair may react faster in another way, and its molecules may never have been made. Each is taken as a monomer, though some, such as BH3 and many of Al's, dimerise. Formulas show which atoms are joined, and no multiple bonds.", "method": {"program": "PySCF 2.15.1, in Gaussian basis sets with density fitting. Elements beyond Kr have scalar-relativistic core potentials, and lighter ones no relativity.", "search": "The learned potential OrbMol-v2 searched each molecule's shapes, conformers and spins. It sought the path from random guesses with the bonds half made, and by drawing the free molecules together, and followed each saddle down on both sides. Isomers of one complex are taken to interconvert freely.", "structures": "The lowest few forms of each molecule and the lowest path's saddles were relaxed in ωB97X-D3(BJ), in def2-TZVP with def2-SVP on C and H. So were that path's intermediates, and the reactants' complex and the deepest one where the potential binds them by over 34 kJ/mol, in one whole spin. That functional also gave the harmonic vibrations (by finite differences), the dipoles, the Mayer bond orders and the Hirshfeld charges, whose free atoms are spherical, spin-restricted Hartree–Fock ones.", "energies": "Single points on those structures in def2-TZVPD, with no counterpoise correction. ωB97M-V is the main method, and each molecule has the spin that is lowest in it. Open shells are unrestricted, and so is a singlet saddle, pair's complex or molecule with a partly filled d shell, where ωB97X-D3(BJ) finds that lower. Those states were tested for stability only in that functional, from which the others start. The d⁰ molecules of Cr, Ru and Os were tested too, unless a doubt says otherwise, but are taken as open shells only where all four functionals prefer that by 8 kJ/mol or more, since exact exchange favours it. Other singlet molecules are restricted and untested. r²SCAN has no exact exchange, and usually puts barriers too low. Spin–orbit coupling is left out, but for the levels of free O, OH and halogen atoms, which are from separate first-order PBE0 runs in our DFT code.", "CCSD(T)": "On restricted Hartree–Fock orbitals with a frozen core, in def2-TZVPP, plus MP2's change on going to def2-QZVPP. It isn't extrapolated to a complete basis. Transition metals' outer s and p shells, and the d shells of Ga to Br and In to I, are correlated in these valence bases with no counterpoise correction, which overbinds their saddles and complexes (by up to 26 kJ/mol, or 39%, in a few tests in MP2).", "thermal_terms": "Ideal gases at 1 bar, of rigid rotors with unscaled harmonic vibrations, each in one conformer. The entropy of modes under about 100 cm⁻¹ is damped by Grimme's formula. All the methods share these terms.", "rates": "Transition-state theory from the free reactants over each saddle, with Eckart's tunnelling. That is in series with their meeting, as hard spheres 5 Å across, and with the products' parting, by detailed balance with such a meeting (or for a single product, with its falling apart at kT/h). They're forward rates, in the limit of high pressure, with any complex in a steady state. An error of 10 kJ/mol changes one eightfold at 300 °C. The shared entropies' error can be tenfold too, and isn't in the spread."}, "known_errors": ["Against measurements on small molecules, ωB97M-V missed three of our five marks. Its reaction enthalpies are off by 7 kJ/mol on average (8%) in 27 cases with no transition metal, which passed, and by 20 (24%) in 14 with one, which missed. Its 16 rates of abstraction are off threefold on average, which passed. Its 12 other rates are off twentyfold, and their changes between like cases by 106%, which missed. The worst are its only two of transition metals: Ti(NMe2)4 with NH3 is ten million times too slow, for no known reason, and Fe(CO)4 with H2, which changes spin, 20,000 times too fast. Its 20 activation energies are off by 7 kJ/mol (42%), which missed. In that order CCSD(T), which lacks that Ti case, is off by 6%, 16%, elevenfold, eightfold and 21%. Four more cases have no calculated rate. Nearly all the rates are of silanes and germanes, and none is of Mo, W, Ru, Rh or Ir, nor of an exchange between centres, a silylation, an addition to an oxo or a transfer of O.", "In 47 random cases with a rate, most of them small, a separate search from other random starts gave one over ten times higher in 1 (2%), by 300,000 times, and over ten times lower in 2.", "DFT refines only the potential's lowest saddle for a stage, unless that fails. "], "molecules": {"SiH(CH3)3": {"spin": "singlet", "reacting_bonds": ["Si–H 1.49 Å, order 0.94"], "charges_e": ["Si +0.36"], "dipole_D": 0.64, "symmetry_number": 3}, "CH3OH": {"spin": "singlet", "reacting_bonds": ["H–O 0.96 Å, order 0.98"], "dipole_D": 1.78, "symmetry_number": 1}, "Si(CH3)3(OCH3)": {"spin": "singlet", "reacting_bonds": ["Si–O 1.66 Å, order 1.12"], "charges_e": ["Si +0.43"], "dipole_D": 1.14, "symmetry_number": 1}, "H2": {"spin": "singlet", "reacting_bonds": ["H–H 0.76 Å, order 1.00"], "dipole_D": 0.0, "symmetry_number": 2}}, "reaction_enthalpy_at_298_K_kJ_mol": {"ωB97M-V": -98.6, "PW6B95-D3(BJ)": -95.7, "PBE0-D3(BJ)": -89.7, "r²SCAN-D4": -102.0, "CCSD(T)": -98.0, "range": "12.3 kJ/mol, 13% of their mean size", "signs": "agree"}, "of_which_zero_point_kJ_mol": -18.4, "reaction_entropy_at_298_K_J_mol_K": -34.3, "ωB97M-V_reaction_free_energy_at_1_bar_kJ_mol": {"100 °C": -85.4, "200 °C": -81.9, "300 °C": -78.6, "400 °C": -75.4}, "paths": [{"whole_spin": "singlet", "tries": 128, "path": "The lowest found. A lower one may exist.", "stages": [{"saddle_between": "the reactants' complex and the products' complex, by descents on the potential, whose saddle is like this one", "imaginary_mode_cm-1": "895i", "enthalpy_over_the_free_reactants_at_298_K_kJ_mol": {"ωB97M-V": 137.1, "PW6B95-D3(BJ)": 140.2, "PBE0-D3(BJ)": 132.9, "r²SCAN-D4": 126.4, "CCSD(T)": 144.6, "range": "18.2 kJ/mol, 13% of their mean size", "signs": "agree"}, "of_which_zero_point_kJ_mol": -5.5, "entropy_at_298_K_J_mol_K": -156.5, "parting": ["Si–H 1.80 Å, order 0.56", "H–O 1.08 Å, order 0.59"], "forming": ["Si–O 1.93 Å, order 0.56", "H–H 1.19 Å, order 0.34"], "other_bonds_between_the_two": ["Si–H 1.99 Å, order 0.16"], "charge_on_the_first_reactants_atoms_e": -0.11, "structure_Å": "C 0.00 0.00 0.00; H -0.60 0.40 -0.83; H -0.19 0.63 0.88; H -0.39 -1.01 0.21; Si 1.83 0.01 -0.52; H 3.61 -0.22 -0.37; C 1.85 -1.22 -1.93; H 1.94 -2.25 -1.53; H 0.91 -1.19 -2.51; H 2.70 -1.06 -2.60; C 2.13 1.82 -0.91; H 1.24 2.29 -1.36; H 2.99 1.94 -1.59; H 2.36 2.36 0.02; C 1.85 -1.77 1.87; H 0.81 -1.59 2.20; H 1.86 -2.62 1.16; H 2.47 -2.00 2.74; O 2.33 -0.58 1.25; H 3.27 -0.60 0.71"}]}], "rates": {"°C": [100, 200, 300, 400], "log10_rate_constant_cm3_per_molecule_and_s": {"ωB97M-V": [-33.6, -29.5, -26.8, -24.9], "PW6B95-D3(BJ)": [-34.0, -29.9, -27.1, -25.1], "PBE0-D3(BJ)": [-33.0, -29.1, -26.4, -24.5], "r²SCAN-D4": [-32.1, -28.3, -25.8, -24.0], "CCSD(T)": [-34.7, -30.3, -27.5, -25.5], "range": [2.6, 2.0, 1.7, 1.5]}, "ωB97M-V_log10_chance_per_collision": [-24.3, -20.2, -17.6, -15.7], "ωB97M-V_limited_at_300_°C_by": "a saddle", "ωB97M-V_tunnelling_factor_at_the_highest_saddle": [1.7, 1.4, 1.2, 1.2]}, "run_times": ["search over shapes, conformers and spins, with the learned potential OrbMol-v2, 4 runs (2 to 18 atoms): 12 to 51 s each on 4 vCPUs (AMD EPYC, Intel Xeon).", "ωB97X-D3(BJ) relaxations and vibrations, and single points in four functionals, in PySCF, 3 runs (2 to 14 atoms): 8 to 213 s each on 4 vCPUs (AMD EPYC).", "ωB97X-D3(BJ) relaxations and vibrations, and single points in four functionals, in PySCF (18 atoms): 464 s on 8 vCPUs (AMD EPYC).", "search for a reaction's path, with the learned potential OrbMol-v2, 2 runs (20 atoms): 371 to 439 s each on 16 vCPUs (AMD EPYC, Intel Xeon).", "ωB97X-D3(BJ) saddle search and vibrations, and single points in four functionals, in PySCF (20 atoms): 474 s on 8 vCPUs (AMD EPYC).", "CCSD(T) in a triple-zeta basis, and MP2 in that and a quadruple-zeta one, in PySCF, 2 runs (18 to 20 atoms): 2,697 to 3,162 s each on 16 vCPUs (AMD EPYC).", "CCSD(T) in a triple-zeta basis, and MP2 in that and a quadruple-zeta one, in PySCF (14 atoms): 525 s on 8 vCPUs (Intel Xeon).", "CCSD(T) in a triple-zeta basis, and MP2 in that and a quadruple-zeta one, in PySCF, 2 runs (2 to 6 atoms): 4 to 21 s each on 4 vCPUs (AMD EPYC)."]}